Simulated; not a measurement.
{"formula": "Cu3TaTe3Se", "space_group": "R3m", "property": "surface energy and band edges", "of": {"face": "(1 0 -1 1)", "terminations": ["Te, with Se at 0.15 Å beneath it as cut", "Cu, with 2 Te at 1.41 Å beneath it as cut"]}, "method": {"name": "r²SCAN+rVV10 on a slab", "program": "dft"}, "notes": ["The slab's two sides differ, so its energy and stress are their means, and any pair of numbers is in the order of the terminations.", "The slab is bare and stoichiometric. A learned potential (PET-OMat) chose its cut.", "The values leave out spin–orbit coupling.", "The remaining notes are on the crystal's structure and ground state.", "r²SCAN+rVV10 puts Cu's and Ag's filled d levels too high, so such a compound's gap is typically 0.6 to 1.1 eV too narrow, and can close."], "caution": "Some of these results are doubtful; see the notes after them.", "structure": {"cell": {"a": 8.21, "c": 10.213}, "sites": [["Cu", "9b", 0.1645, 0.8355, 0], ["Ta", "3a", 0, 0, 0.1674], ["Te", "9b", 0.1757, 0.8243, 0.2537], ["Se", "3a", 0, 0, 0.9283]], "relaxed_in": "r²SCAN+rVV10", "starting_structure": "a guess, made by putting other elements into another crystal's structure, and relaxing or resizing it with learned potentials", "slab": {"atoms": 32, "thickness_A": 23.3, "surface_cell": {"a": 5.84, "b": 5.84, "gamma": 90.6}}}, "values": {"mean_surface_energy_J_per_m2": null, "ionisation_energy_eV": null, "electron_affinity_eV": null}, "ground_state": {"method": "r²SCAN+rVV10", "program": "dft", "energy_above_hull_meV_per_atom": 2, "magnetic_order": "none"}, "notes_on_the_results": {"notes": ["As cut, the slab has an electric field inside, from a polar cut or from charge that passes between its sides, and it wasn't relaxed. Another termination of this face needn't have one. Such a field tilts a slab's levels, and makes its energy depend on its thickness. So its figures are unreliable, and none is given as a value.", "The cut breaks 2.9 Cu–Se (2.45 Å) and 2.9 Cu–Te (2.60 Å) bonds per nm², besides 2.9 Cu–Ta (2.90 Å) contacts, for the two new faces together."], "on_the_method": {"known_error": "None applies, since it gives no value."}}, "run_times": {"this_property": ["The learned potential PET-OMat, first guess at the structure, which DFT may not use (8 atoms): 11 s on 4 vCPUs (AMD EPYC).", "The learned potential PET-OMat, screening and relaxations of candidate slabs, 4 runs (at most 128 atoms): from 42 s (1 face) to 2.4 min (12 faces) on 16 vCPUs, summing to 5.5 min.", "r²SCAN+rVV10 single point, 19 runs: from 20 s (24 atoms, 12 k-points, cell with vacuum) to 2.3 min (40 atoms, 70 k-points, cell with vacuum) on 16 vCPUs (AMD EPYC), summing to 16 min.", "r²SCAN+rVV10 single point, 8 runs: from 15 s (8 atoms, 80 k-points) to 46 s (32 atoms, 9 k-points, cell with vacuum) on 4 vCPUs (AMD EPYC), summing to 3.4 min.", "r²SCAN+rVV10 relaxation in a fixed cell, 9 runs (cell with vacuum): from 17 s (32 atoms, 4 k-points, 5 steps) to 69 s (64 atoms, 4 k-points, 5 steps) on 16 vCPUs (AMD EPYC), summing to 5.5 min.", "r²SCAN+rVV10 single point with band energies, 4 runs (cell with vacuum): from 1.8 min (40 atoms, 12 k-points, bands at 29 k-points) to 1.9 min (64 atoms, 9 k-points, bands at 16 k-points) on 16 vCPUs (AMD EPYC), summing to 7.3 min.", "r²SCAN+rVV10 single point with band energies, 2 runs (8 atoms, bands at 1 k-point): 8 s (32 k-points) and 10 s (108 k-points) on 4 vCPUs (AMD EPYC).", "HSE06 single point with band energies (8 atoms, 108 k-points, bands at 3 k-points): 84 s on 16 vCPUs (AMD EPYC).", "HSE06 single point, 4 runs (cell with vacuum): from 65 s (24 atoms, 6 k-points) to 2.9 min (32 atoms, 9 k-points) on 16 vCPUs (AMD EPYC), summing to 7.7 min.", "Together these used 12 vCPU-hours.", "These runs were for 6 cuts of its faces together."]}}